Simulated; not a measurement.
{"formula": "CaNi4Ge", "space_group": "Cmmm", "property": "orbital make-up of the electronic states", "method": {"name": "r²SCAN, with Löwdin's projections of the states", "program": "our DFT code", "known_error": "In our tests on 61 crystals, our DFT code and VASP agreed within 0.05 eV on a centre and 1 point on a share nine times in ten, but another choice of orbitals often changes a share by 10 to 60% of itself, and typically moves a centre by 0.1 eV, or by 0.3 for an early metal's d and 0.7 for a metal's p."}, "notes": ["Our DFT code projects the states on free atoms' orbitals, made orthogonal by Löwdin's method, and our own script averages over energy, so counts and shares are approximate.", "A shell's centre is the mean energy of the middle 80% of its filled states, over all its element's atoms, and its marks are the means around their 10% and 90% points. Its count includes its share of the bonds, so a formally empty shell has one too.", "Energies are from the Fermi level, and states are counted down to −12 eV, or −17 for Ge 4s and Ge 4p. A shell may have gaps between its marks, so its centre is a mean and needn't be a level. Weight in a distant band can pull a mark far out, and the centre too.", "Densities of states are of both spins, and are converged to about 5%, except beside narrow peaks and in dips. Those at the Fermi level are averaged over about 0.1 eV, so beside a steep edge they take in its tail.", "The rest of the states lies in shells that aren't named, such as most elements' outer s, or in no orbital, as between the atoms. Most metals' empty p shells aren't projected on, so their neighbours' counts and shares take in part of that weight.", "The empty d shell of Ca is projected on for the shares, and not for the counts.", "The d shell of Ca is wide enough to take in part of the neighbours' states, so its weight at the Fermi level can be too high."], "values": {"filled_shells": {"Ni 3d": {"electrons_per_atom": 8.9, "centre_eV": -1.82, "lower_mark_eV": -3.4, "upper_mark_eV": -0.6}, "Ge 4s": {"electrons_per_atom": 1.5, "centre_eV": -9.72, "lower_mark_eV": -10.8, "upper_mark_eV": -4.1}, "Ge 4p": {"electrons_per_atom": 3.3, "centre_eV": -4.19, "lower_mark_eV": -6.1, "upper_mark_eV": -1.6}}, "states_at_the_fermi_level_per_eV_per_atom": 0.56, "mean_states_per_eV_per_atom_in_ranges_from_the_fermi_level": {"−1.5 to 0 eV": 1.77, "−0.3 to 0 eV": 0.55, "0 to 0.3 eV": 0.59, "0 to 1.5 eV": 0.51}, "shares_at_the_fermi_level_percent": {"Ni 3d": 73, "Ge 4p": 10, "Ca 3d": 5, "Ge 4s": 1, "the rest": 11}, "states_at_the_fermi_level_per_eV_per_atom_of_its_element": {"Ca 3d": 0.16, "Ni 3d": 0.61, "Ge 4s": 0.026, "Ge 4p": 0.35}}, "structure": {"cell": {"a": 5.029, "b": 8.39, "c": 3.926}, "sites": [["Ca", "2a", 0, 0, 0], ["Ni", "4f", 0.25, 0.25, 0.5], ["Ni", "4i", 0, 0.3344, 0], ["Ge", "2c", 0.5, 0, 0.5]], "relaxed_in": "r²SCAN", "starting_structure": "a guess, made by putting other elements into another crystal's structure, and relaxing or resizing it with learned potentials"}, "ground_state": {"method": "r²SCAN", "program": "our DFT code", "energy_above_hull_meV_per_atom": 0, "magnetic_order": "none"}, "notes_on_the_results": {"notes": ["Within 1.5 eV of the Fermi level the density of states, per eV and atom and averaged over about 0.1 eV, is highest (3.19) at −0.80 eV. It stays above half of that from −1.28 to −0.53 eV. Within 1.5 eV of the Fermi level it is lowest (0.35) at the upper end of that range."]}, "run_times": {"this_property": ["Our DFT code, r²SCAN single point with density of states, 2 runs (6 atoms, 576 k-points, 3,825-point k-mesh for the density of states): 16 to 17 s each on 16 vCPUs (AMD EPYC).", "Of these, the runs added for the analysis of the shells (methods run: r²SCAN) used 4.3 vCPU-minutes.", "Of these, the runs added for the analysis of the Fermi level (methods run: r²SCAN) used 4.5 vCPU-minutes.", "A calculation may also rest on runs that weren't added for it."]}}